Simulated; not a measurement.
{"film": "amorphous Ga₂O₃", "defect": "one F in place of an O", "series": "F atoms in place of O in amorphous Ga₂O₃, from site to site", "method": "Plane-wave PAW DFT in our DFT code, at the one k-point (¼, ¼, ¼) and at the film's own fixed lattice. r²SCAN found the structures, with the middle of a smooth cutoff at 330 eV in the searches and then at 540 eV. HSE06, DD-PBE0 and HISS are single points at those structures, at 510 eV. DD-PBE0 has 1/ε∞ = 0.307 of exact exchange, by the film's calculated ε∞, and HISS is a double range-separated hybrid. An even number of electrons was relaxed without spin, and then tested for a lower magnetic state in r²SCAN, but not in the hybrids. \"HSE06, relaxed\" is no single point, but has each structure converged again in HSE06. At each charge DFT relaxed starting structures about the site. Where a first round of those gave a form of the wanted sort, with an even number of electrons, a learned potential proposed more. The lowest form of that sort was taken, which needn't be the lowest in the cell. Where hops were searched, it then settled, step by step, into any lower minimum that it reaches with its charge kept, either over less than 0.2 eV or, if that minimum is no hop away, by a way no higher than its lowest hop. The film wasn't annealed about it. At +1 it's the ion F⁻ at the chosen O's site, or within 2.5 Å of it. At −1, r²SCAN searched for a form that traps two further electrons on metals, of which one lies within 4.2 Å of that site or of the ion. Where there is none, or the level (+1/−1) lies over the conduction edge, it's a shallow donor as far as this search shows, and any such trap is at most metastable. Its starts had the ion at or beside its site, so that form and level are for an ion that has had no time to diffuse away. Parting into a neutral vacancy and a distant ion is often lower, and is estimated apart, where both were calculated. That adds the vacancy's formation energy to that of the added ion that is its cell's lowest in r²SCAN, with no interaction or barrier. Charge 0 wasn't searched, since all three traps of one electron that we tested gave it to the band in a larger cell. A hop moves the defect by over 1.5 Å, or changes which anions are bonded to each other. It keeps its charge all the way, and in r²SCAN has a barrier back of at least 0.15 eV. Ways on which the charge leaves for a band weren't aimed at, and don't count. A move of under 2.5 Å counts only if the ion both loses a metal and gains one. Changing places with an O was hardly searched. A hop may only cross the void that it's in, and leaving that can take several times as much, so the lowest doesn't show how mobile it is. Its hops were aimed at places between the film's atoms. Most leave its own site vacant, though an O may move in. Those by way of a second vacancy, which may be far lower, weren't searched. A hop's barrier is r²SCAN's highest saddle over the start, with no zero-point energy or correction for images. Where it has several, those within 0.1 eV of that one were tested too, and some lower ones, as where its prefactor is large. Its rate adds the waiting time over any of them that lengthens the wait by a quarter or more in some method. An untested one may still be the slowest. A rate is along that one way, and counts no time in any minimum but the start. A hop's end may fall further. A single hop may be undone, so these aren't the activation energies of diffusion. Climbing-image nudged elastic bands (NEBs) ran towards the likeliest neighbouring minima. A saddle was sought at each hump, and any that converged was relaxed down both sides, until saddles, or NEBs with no hump, joined the two ends, or a few rounds had run. The lowest hops found are given, with each sort of end in turn. Rates are from harmonic transition-state theory with quantum modes and no thermal expansion, times Skodje and Truhlar's tunnelling factor for a parabolic barrier. A prefactor is one saddle's rate divided by exp(−barrier/kT), so it includes the zero-point energy, which the barrier leaves out. Every method's rate has r²SCAN's prefactor, in which any other mode within 15 cm⁻¹ of zero counts as 15. The modes are the whole cell's, at the lower cutoff. Structures and charges are r²SCAN's. A way that was still unjoined after a few rounds of NEBs was dropped, unless those put it under every joined hop, in which case more were run. In, Ga and Zn count as bonded to O, F or N within 2.65, 2.35 and 2.5 Å, and to Cl within 0.35 more. Two anions are bonded within 2.1 Å, or 2.3 with Cl. A metal's count of O leaves out an added O₂. Its bond to O is broken or made if it passes that length by 0.15 Å on both sides.", "film's_making": "The film is modelled by 8 cubic, periodic and stoichiometric cells of 180 atoms, with no surface and no hydrogen of their own. A learned potential cooled each from a melt, at 10 K/ps from 1,900 to 700 K, at no pressure. r²SCAN relaxed the cells to zero pressure, though a cube keeps a shear stress of about 1 GPa, and aged them: it put a vacancy (neutral, and +2) or a proton at each O, or a hydride beside each metal atom, relaxed, undid that and relaxed again, and kept any form that was over 0.04 eV lower with no O–O or metal–metal bond. A wider search can still find lower ones. A sputtered or ALD film isn't made so, and its structure may differ.", "known_errors": "At 14 sites of seven such defects in two compositions, r²SCAN's search was repeated with about twice the starts and paths. Two, of F and Cl in an O's place, found lower starts and hadn't ended. Of the others' 14 lowest barriers, eight stayed within 0.05 eV, and six fell, by 3 to 23%, so a lower hop is often missed. Converged again in cells four times as large, in r²SCAN at the lower cutoff, 13 barriers moved by 0.06 eV (root mean square; 4% of their mean), and one of them by about 20%. Another, which moves 26 atoms, didn't converge there. At the same structures, 94 r²SCAN barriers, none of them O₂'s, differed in VASP by 0.05 eV (root mean square; 4% of their mean), and the oxide ion's by 9%. Against the RPA at the same structures, 131 barriers of F, Cl, N₂ and the oxide ion differed by 8% in r²SCAN, 4% in HSE06, 5% in DD-PBE0 and 14% in HISS (root mean squares, over their mean of 1.3 eV). These defects' prefactors weren't tested, and nor was the harmonic approximation.", "lab_check": "We know of no measured barrier or rate that is surely this defect's, so these values are unchecked.", "cell": {"atoms": "Ga72 O108", "side_Å": 12.8, "film's_density_g/cm³": 5.26}, "site": "cell 7, site 166 (Ga3), an O that was chosen at random, apart from its cell's others", "charges": [{"charge": "+1", "start": {"it_is": "a fluoride ion", "its_anions": [{"atom": "F", "its_metals_(and_how_many_O_each_has)": "Ga at 1.94 Å (3 O), Ga at 1.97 Å (3 O), Ga at 2.22 Å (4 O)", "Bader_charge_e": -0.79}]}, "search": "18 relaxations at neighbouring places, 18 NEBs and 20 saddles, some of which may be the same", "hops": [{"hop": "F moves to another place", "its_move_Å": 3.37, "its_metals": {"kept": "none", "lost": "Ga3", "gained": "Ga2"}, "from_its_site_at_the_start_and_the_end_Å": [0.2, 3.5], "an_O_ends_within_1_Å_of_where_it_was": true, "saddles_on_the_way": 4, "film's_change": {"furthest_move": "F by 3.37 Å", "move_over_0.5_Å": "1 F, 3 O and 4 Ga", "bonds_broken": "7 Ga–O", "bonds_made": "6 Ga–O"}, "saddle": {"its_unstable_mode_moves_most": "F", "its_anions": [{"atom": "F", "its_metals_(and_how_many_O_each_has)": "Ga at 2.08 Å (4 O), Ga at 2.20 Å (4 O), Ga at 2.32 Å (5 O)", "Bader_charge_e": -0.82}], "atoms_within_3.5_Å_of_the_moving_F_xyz": "F 0.00 0.00 0.00; Ga 1.91 -0.76 -0.33; Ga -0.47 -0.28 -2.13; Ga -2.18 -0.53 0.59; O -1.65 -1.32 -1.15; O 2.28 0.88 0.46; O -0.38 2.28 0.96; O 1.13 -2.30 0.37; O 1.38 -0.61 -2.16; O -0.78 1.60 -2.14; Ga 1.29 1.89 1.64; Ga -0.71 -2.82 -0.16; O -1.70 -2.17 1.31; Ga -0.68 2.92 -0.75; O -3.03 0.84 -0.36; O -2.11 0.32 2.37"}, "end": {"it_is": "a fluoride ion", "its_anions": [{"atom": "F", "its_metals_(and_how_many_O_each_has)": "Ga at 1.95 Å (4 O), Ga at 2.05 Å (4 O)", "Bader_charge_e": -0.8}]}, "end_over_the_start_eV": {"r²SCAN": 0.91, "HSE06": 1.11, "DD-PBE0": 1.2, "HISS": 1.4, "HSE06, relaxed": 1.1}, "barrier_eV": {"r²SCAN": 1.3, "HSE06": 1.5, "DD-PBE0": 1.61, "HISS": 1.84, "HSE06, relaxed": 1.49}, "barrier's_range_across_methods": {"eV": 0.54, "percent_of_their_mean": 35}, "notes": ["It has no rates, as the start or the saddle has another imaginary mode, or the saddle none."]}], "barriers_of_the_other_hops_that_were_found,_in_r²SCAN_at_the_lower_cutoff_eV": [1.72, 2.14], "notes": ["r²SCAN's search also met a minimum 0.89 eV under the start, with the defect 2.6 Å away and 6 of the atoms moved by over 0.5 Å."]}], "note_on_the_runs": "A run of rough relaxations has up to four, with the time of all and the steps of the longest.", "run_times": ["rough r²SCAN relaxations of a search, in our DFT code, 5 runs (180 atoms): 617 to 2,185 s each on 4 vCPUs (AMD EPYC, Intel Xeon).", "rough r²SCAN bands, with their saddles and descents, in our DFT code, 18 runs (180 atoms): 972 to 5,760 s each on 4 vCPUs (AMD EPYC, Intel Xeon).", "r²SCAN saddle search and single point, in our DFT code (180 atoms): 447 s on 8 vCPUs (Intel Xeon).", "single points in HSE06, DD-PBE0, HISS, with the search for lower states, in our DFT code, 2 runs (180 atoms): 44 to 51 s each on one H100.", "HSE06 saddle search and single point, in our DFT code (180 atoms): 33 s on one H100.", "r²SCAN relaxation and single point, in our DFT code (180 atoms): 185 s on 8 vCPUs (AMD EPYC).", "HSE06 relaxation and single point, in our DFT code (180 atoms): 43 s on one H100.", "the whole cell's rough r²SCAN force constants, by finite differences, in our DFT code, 2 runs (180 atoms): 237 to 253 s each on one H100."]}